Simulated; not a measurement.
{"material": "Pm-3m Ca₃BiN(100) on Fm-3m LaP(100)", "family": "junctions of semiconductors and insulators", "design": {"substrate": "LaP", "film": "Ca3BiN", "fit": 1}, "method": "One abrupt interface between two stoichiometric slabs in vacuum, at 0 K, with the film strained to the substrate. Indices are on the axes of each space group's standard setting. Each crystal was relaxed beforehand in r²SCAN+rVV10 in VASP. The learned potential PET-MAD ranked its faces and endings, and with D3 chose the arrangement, and but for magnetic metals and some other magnets set the film's thinning and inner displacements and each slab's far face, which DFT holds as they are. r²SCAN+rVV10 in our DFT code (PAW, 480 eV, dipole correction) relaxed up to 6 Å on each side of the interface, and the same atoms of each slab alone, for up to three pairs of endings. The values are those of the pair with the highest work of separation less the cost of its two cuts, which is the potential's less what the bare slabs gain in DFT. Band edges are those of the unstrained bulk crystals in HSE06, plus any spin–orbit shift, lined up by the atoms' potentials in each slab's middle, and followed to the interface along any field there. The spin–orbit shifts of LaP and Ca₃BiN are HSE06's own, on that build. They're how far the whole zone's edges move, against the mean potential, when the coupling is turned on.", "check_against_measurements": {"summary": "The valence offsets were compared with published measurements on 103 pairs, whatever face was measured, and the conduction offsets on 40, many of them derived from measured gaps. They were 0.91 and 0.93 eV off (root mean square). Half of the valence offsets were within 0.38 eV, but 19 missed by over 1 eV, and the worst by 3.9 eV. Sorted afterwards, those with a face that is said to be made neutral by a partly filled plane, or with a warning of a field, did no better than predicting no change, and those with a gap of over 6 eV were about 1.2 eV off. The work and the dipole are unchecked. About a fifth of the library was added after this comparison: most of its magnets, ordered alloys and semimetals, every crystal of over 24 atoms, and those with Pr, Nd or a noble gas.", "properties": {"valence offset": {"bar": "missed, with a mean error in a change of 0.92 eV, against a bar of 0.35 and 1.76 for predicting no change", "least_change_taken_as_resolved": "0.95 eV"}, "conduction offset": {"bar": "missed, with a mean error in a change of 0.70 eV, against a bar of 0.35 and 1.42 for predicting no change", "least_change_taken_as_resolved": "0.95 eV"}}}, "known_limit": "Our DFT code often warns that a k-mesh, which is shifted off Γ, lacks the crystal's symmetry. For 107 bulk crystals with that warning, the HSE06 gaps were within 0.1 eV of VASP's. Its effect on the slabs is untested.", "warnings": ["Nothing tests how far the two crystals would react in time, or whether this interface could be grown. Other faces, endings or oxygen contents can give very different values."], "caution": "Some of these results are doubtful; see the notes after them.", "substrate": {"formula": "LaP", "space_group": "Fm-3m", "lattice_lengths_A": [6.05, 6.05, 6.05], "face": "(100)", "cells_in_the_ending": 1, "outer_planes_before_relaxing": "LaP, LaP at 3.0 Å", "on_the_relaxed_bare_face": "each element's outermost atom lies at a depth of 0.0 Å for P and 0.0 Å for La", "hse06_gap_eV": 0.07, "r2scan_rvv10_gap_without_spin_orbit_coupling_eV": 0.05, "spin_orbit_coupling_included": true, "bare_ionisation_energy_eV": 3.99, "bare_electron_affinity_eV": 3.92}, "film": {"formula": "Ca3BiN", "space_group": "Pm-3m", "lattice_lengths_A": [4.877, 4.877, 4.877], "face": "(100)", "cells_in_the_ending": 2, "outer_planes_before_relaxing": "Ca₂N, Ca₂Bi₂ at 2.4 Å", "on_the_relaxed_bare_face": "each element's outermost atom lies at a depth of 0.0 Å for Ca, 0.1 Å for N and 2.3 Å for Bi", "note": "The lattice lengths are the unstrained crystal's, and the bare levels the strained film's.", "hse06_gap_eV": 0.6, "r2scan_rvv10_gap_without_spin_orbit_coupling_eV": 0.7, "spin_orbit_coupling_included": true, "bare_ionisation_energy_eV": 1.89, "bare_electron_affinity_eV": 1.29}, "fit": "4 cells of Ca₃BiN(100) on 5 of LaP(100), with [010] along [01-3], in 91.5 Å² and 180 atoms; the film is strained by −1.9% and −1.9% in the plane and +1.1% along its normal", "values": {"valence_offset_eV": null, "conduction_offset_eV": null, "work_of_separation_J_per_m2": 1.09, "shortest_distance_across_A": 2.34, "interface_dipole_eV": null, "alignment": null}, "standard_errors": {"valence_offset_eV": null, "conduction_offset_eV": null, "interface_dipole_eV": null}, "definitions": {"valence_offset_eV": "The film's valence edge less the substrate's.", "conduction_offset_eV": "The film's conduction edge less the substrate's.", "work_of_separation_J_per_m2": "The energy to part the interface into two relaxed slabs, with the film still strained.", "shortest_distance_across_A": "The shortest distance between an atom of the substrate and one of the film.", "interface_dipole_eV": "How far joining raises the film's levels against the substrate's, from where a common vacuum level puts them.", "standard_errors": "Rough allowances for tied endings, a field in a slab, charge in r²SCAN's bands or a semimetal's gap on the k-mesh. They aren't statistical, and leave out the method's own error."}, "search": ["the learned potential PET-MAD, with D3's dispersion, relaxed 32 placings of 2 pairs of endings, and has a work of separation of 1.11 J/m² for this one", "LaP ends, before relaxing and in one cell of its face, in LaP, LaP at 3.0 Å", "Ca₃BiN(100) is made neutral by a partly filled outer plane, and ends, before relaxing and in 2 cells of its face, in Ca₂N, Ca₂Bi₂ at 2.4 Å"], "other_endings": null, "bonding": "shortest distance across 2.34 Å (N–La, the film's atom first); contacts within 1.17 times their covalent radii and 0.7 Å of both atoms' shortest: N–La 2.2 per nm² at 2.34–2.40 Å, Ca–P 4.4 per nm² at 2.79–2.93 Å", "structure": {"cell_A": [[4.278, 8.556, 0.0], [-8.556, 4.278, 0.0], [0.0, 0.0, 61.44]], "symbols": "La P La P La P La P La P La P La P La P La P La P La P La P La P La P La P La P La P La P La P La P La P La P La P La P La P La P La P La P La P La P La P La P La P La P La P La P La P La P La P La P Ca Ca N Ca Bi Ca Bi Ca Ca N Ca Ca N Ca Bi Ca Bi Ca Ca N Ca Ca N Ca Bi Ca Bi Ca Ca N Ca Ca N Ca Bi Ca Bi Ca Ca N Ca Ca N Ca Bi Ca Bi Ca Ca N Ca Ca N Ca Bi Ca Bi Ca Ca N Ca Ca N Ca Bi Ca Bi Ca Ca N Ca Ca N Ca Bi Ca Bi Ca Ca N Ca Ca N Ca Bi Ca Bi Ca Ca N Ca Ca N Ca Bi Ca Bi Ca Ca N", "substrate_atoms": 80, "positions_from_the_learned_potential_A": [[-2.14, 6.43, 6.69], [-4.28, 4.29, 6.64], [-4.28, 4.29, 9.63], [-2.14, 6.42, 9.6], [-2.14, 6.42, 12.61], [-4.28, 4.28, 12.61], [-4.28, 4.28, 15.64], [-2.14, 6.42, 15.64], [-2.14, 6.42, 18.66], [-4.28, 4.28, 18.66], [-4.28, 4.28, 21.69], [-2.14, 6.42, 21.69], [-2.15, 6.43, 24.62], [-4.28, 4.25, 24.67], [-4.27, 4.2, 27.49], [-2.18, 6.45, 27.51], [-2.14, 10.71, 6.69], [-4.28, 8.56, 6.64], [-4.28, 8.56, 9.63], [-2.14, 10.7, 9.6], [-2.14, 10.69, 12.61], [-4.28, 8.56, 12.61], [-4.28, 8.56, 15.64], [-2.14, 10.69, 15.64], [-2.14, 10.69, 18.66], [-4.28, 8.56, 18.66], [-4.28, 8.56, 21.69], [-2.14, 10.69, 21.69], [-2.17, 10.65, 24.68], [-4.29, 8.54, 24.7], [-4.25, 8.43, 27.97], [-2.09, 10.72, 27.81], [-6.41, 6.43, 6.69], [-0.0, 0.01, 6.64], [0.0, 0.01, 9.63], [-6.42, 6.42, 9.6], [-6.42, 6.42, 12.61], [0.0, 0.0, 12.61], [0.0, 0.0, 15.64], [-6.42, 6.42, 15.64], [-6.42, 6.42, 18.66], [0.0, 0.0, 18.66], [0.0, 0.0, 21.69], [-6.42, 6.42, 21.69], [-6.42, 6.46, 24.68], [-4.28, 12.82, 24.69], [-4.27, 12.76, 27.56], [-6.53, 6.33, 27.64], [2.14, 6.43, 6.69], [-0.0, 4.29, 6.64], [0.0, 4.29, 9.63], [2.13, 6.42, 9.6], [2.14, 6.42, 12.61], [0.0, 4.28, 12.61], [0.0, 4.28, 15.64], [2.14, 6.42, 15.64], [2.14, 6.42, 18.66], [0.0, 4.28, 18.66], [0.0, 4.28, 21.69], [2.14, 6.42, 21.69], [2.15, 6.37, 24.68], [-0.02, 4.28, 24.66], [-0.06, 4.45, 27.75], [2.18, 6.44, 27.71], [-2.14, 2.15, 6.69], [-0.0, 8.56, 6.64], [0.0, 8.56, 9.63], [-2.14, 2.14, 9.6], [-2.14, 2.14, 12.61], [0.0, 8.56, 12.61], [0.0, 8.56, 15.64], [-2.14, 2.14, 15.64], [-2.14, 2.14, 18.66], [0.0, 8.56, 18.66], [0.0, 8.56, 21.69], [-2.14, 2.14, 21.69], [-2.1, 2.15, 24.66], [0.01, 8.56, 24.7], [0.03, 8.58, 27.57], [-2.14, 2.11, 27.78], [0.85, 7.59, 54.74], [-4.37, 2.49, 54.8], [1.79, 9.46, 54.74], [1.91, 9.69, 52.41], [-1.44, 8.36, 52.52], [-0.41, 5.06, 52.26], [-3.52, 4.18, 52.21], [0.74, 7.36, 49.97], [-0.34, 10.55, 49.94], [1.79, 9.46, 49.87], [-1.42, 3.05, 49.84], [-2.48, 6.27, 49.89], [-0.33, 5.21, 49.93], [1.8, 9.48, 47.45], [-1.41, 8.41, 47.45], [-0.34, 5.2, 47.45], [-3.55, 4.13, 47.45], [0.73, 7.34, 44.99], [-0.34, 10.55, 44.99], [1.8, 9.48, 44.99], [-1.41, 3.06, 44.99], [-2.48, 6.27, 44.99], [-0.34, 5.2, 44.99], [1.8, 9.48, 42.52], [-1.41, 8.41, 42.52], [-0.34, 5.2, 42.52], [-3.55, 4.13, 42.52], [0.73, 7.34, 40.05], [-0.34, 10.55, 40.05], [1.8, 9.48, 40.05], [-1.41, 3.06, 40.05], [-2.48, 6.27, 40.05], [-0.34, 5.2, 40.05], [1.8, 9.48, 37.59], [-1.41, 8.41, 37.59], [-0.34, 5.2, 37.59], [-3.55, 4.13, 37.59], [0.7, 7.32, 35.21], [-0.34, 10.56, 35.13], [1.79, 9.49, 35.13], [-1.41, 3.07, 35.1], [-2.49, 6.26, 35.07], [-0.35, 5.17, 35.14], [1.71, 9.32, 32.81], [-1.35, 8.41, 32.81], [-0.24, 5.24, 32.68], [-3.64, 4.15, 32.39], [-1.32, 2.95, 30.41], [-2.16, 6.5, 30.28], [-0.29, 4.88, 30.11], [-3.43, 9.72, 54.74], [-0.09, 0.35, 54.8], [-2.49, 11.6, 54.74], [-2.37, 11.83, 52.41], [2.84, 6.22, 52.52], [-4.68, 7.2, 52.26], [0.76, 2.04, 52.21], [-3.54, 9.5, 49.97], [3.94, 8.41, 49.94], [-2.48, 11.6, 49.87], [-5.69, 5.18, 49.84], [1.8, 4.13, 49.89], [-4.61, 7.35, 49.93], [-2.48, 11.62, 47.45], [2.87, 6.27, 47.45], [-4.62, 7.34, 47.45], [0.73, 1.99, 47.45], [-3.55, 9.48, 44.99], [3.94, 8.41, 44.99], [-2.48, 11.62, 44.99], [-5.69, 5.2, 44.99], [1.8, 4.13, 44.99], [-4.62, 7.34, 44.99], [-2.48, 11.62, 42.52], [2.87, 6.27, 42.52], [-4.62, 7.34, 42.52], [0.73, 1.99, 42.52], [-3.55, 9.48, 40.05], [3.94, 8.41, 40.05], [-2.48, 11.62, 40.05], [-5.69, 5.2, 40.05], [1.8, 4.13, 40.05], [-4.62, 7.34, 40.05], [-2.48, 11.62, 37.59], [2.87, 6.27, 37.59], [-4.62, 7.34, 37.59], [0.73, 1.99, 37.59], [-3.53, 9.47, 35.21], [3.96, 8.42, 35.17], [-2.46, 11.62, 35.09], [-5.66, 5.22, 35.01], [1.81, 4.11, 35.14], [-4.61, 7.34, 35.15], [-2.54, 11.48, 32.7], [2.88, 6.36, 32.97], [-4.46, 7.67, 32.6], [0.68, 1.93, 32.72], [-5.83, 5.89, 30.28], [2.07, 5.11, 30.27], [-4.58, 7.72, 30.18]], "relaxed_positions_A": [[-2.14, 6.43, 6.69], [-4.28, 4.29, 6.64], [-4.28, 4.29, 9.63], [-2.14, 6.42, 9.6], [-2.14, 6.42, 12.61], [-4.28, 4.28, 12.61], [-4.28, 4.28, 15.64], [-2.14, 6.42, 15.64], [-2.14, 6.42, 18.66], [-4.28, 4.28, 18.66], [-4.28, 4.28, 21.69], [-2.14, 6.42, 21.69], [-2.15, 6.43, 24.66], [-4.28, 4.25, 24.69], [-4.29, 4.22, 27.53], [-2.17, 6.45, 27.56], [-2.14, 10.71, 6.69], [-4.28, 8.56, 6.64], [-4.28, 8.56, 9.63], [-2.14, 10.7, 9.6], [-2.14, 10.69, 12.61], [-4.28, 8.56, 12.61], [-4.28, 8.56, 15.64], [-2.14, 10.69, 15.64], [-2.14, 10.69, 18.66], [-4.28, 8.56, 18.66], [-4.28, 8.56, 21.69], [-2.14, 10.69, 21.69], [-2.17, 10.64, 24.72], [-4.3, 8.54, 24.68], [-4.25, 8.44, 28.02], [-2.09, 10.73, 27.77], [-6.41, 6.43, 6.69], [-0.0, 0.01, 6.64], [0.0, 0.01, 9.63], [-6.42, 6.42, 9.6], [-6.42, 6.42, 12.61], [0.0, 0.0, 12.61], [0.0, 0.0, 15.64], [-6.42, 6.42, 15.64], [-6.42, 6.42, 18.66], [0.0, 0.0, 18.66], [0.0, 0.0, 21.69], [-6.42, 6.42, 21.69], [-6.42, 6.46, 24.71], [-4.29, 12.82, 24.72], [-4.27, 12.78, 27.63], [-6.5, 6.31, 27.68], [2.14, 6.43, 6.69], [-0.0, 4.29, 6.64], [0.0, 4.29, 9.63], [2.13, 6.42, 9.6], [2.14, 6.42, 12.61], [0.0, 4.28, 12.61], [0.0, 4.28, 15.64], [2.14, 6.42, 15.64], [2.14, 6.42, 18.66], [0.0, 4.28, 18.66], [0.0, 4.28, 21.69], [2.14, 6.42, 21.69], [2.15, 6.37, 24.73], [-0.01, 4.28, 24.67], [-0.06, 4.42, 27.81], [2.17, 6.45, 27.76], [-2.14, 2.15, 6.69], [-0.0, 8.56, 6.64], [0.0, 8.56, 9.63], [-2.14, 2.14, 9.6], [-2.14, 2.14, 12.61], [0.0, 8.56, 12.61], [0.0, 8.56, 15.64], [-2.14, 2.14, 15.64], [-2.14, 2.14, 18.66], [0.0, 8.56, 18.66], [0.0, 8.56, 21.69], [-2.14, 2.14, 21.69], [-2.11, 2.14, 24.7], [0.02, 8.56, 24.75], [0.01, 8.58, 27.67], [-2.14, 2.12, 27.82], [0.87, 7.61, 54.81], [-4.35, 2.51, 54.87], [1.8, 9.48, 54.81], [1.92, 9.71, 52.48], [-1.42, 8.38, 52.58], [-0.39, 5.08, 52.32], [-3.51, 4.2, 52.28], [0.76, 7.38, 50.04], [-0.32, 10.57, 50.0], [1.81, 9.48, 49.94], [-1.4, 3.07, 49.9], [-2.46, 6.29, 49.95], [-0.32, 5.23, 49.99], [1.82, 9.5, 47.52], [-1.39, 8.43, 47.52], [-0.32, 5.22, 47.52], [-3.53, 4.15, 47.52], [0.75, 7.36, 45.05], [-0.32, 10.57, 45.05], [1.82, 9.5, 45.05], [-1.39, 3.08, 45.05], [-2.46, 6.29, 45.05], [-0.32, 5.22, 45.05], [1.82, 9.5, 42.59], [-1.39, 8.43, 42.59], [-0.32, 5.22, 42.59], [-3.53, 4.15, 42.59], [0.75, 7.36, 40.12], [-0.32, 10.57, 40.12], [1.82, 9.5, 40.12], [-1.39, 3.08, 40.12], [-2.46, 6.29, 40.12], [-0.32, 5.22, 40.12], [1.82, 9.5, 37.65], [-1.39, 8.43, 37.65], [-0.32, 5.22, 37.65], [-3.53, 4.15, 37.65], [0.72, 7.34, 35.28], [-0.33, 10.57, 35.21], [1.8, 9.51, 35.2], [-1.4, 3.09, 35.17], [-2.47, 6.3, 35.14], [-0.34, 5.2, 35.19], [1.74, 9.34, 32.9], [-1.32, 8.43, 32.82], [-0.24, 5.26, 32.77], [-3.62, 4.18, 32.5], [-1.37, 2.96, 30.5], [-2.18, 6.47, 30.35], [-0.31, 4.87, 30.15], [-3.41, 9.75, 54.81], [-0.08, 0.37, 54.87], [-2.47, 11.62, 54.81], [-2.35, 11.85, 52.48], [2.86, 6.24, 52.58], [-4.67, 7.22, 52.32], [0.77, 2.06, 52.28], [-3.52, 9.52, 50.04], [3.95, 8.43, 50.0], [-2.47, 11.62, 49.94], [-5.68, 5.2, 49.9], [1.82, 4.15, 49.95], [-4.6, 7.37, 49.99], [-2.46, 11.64, 47.52], [2.88, 6.29, 47.52], [-4.6, 7.36, 47.52], [0.75, 2.01, 47.52], [-3.53, 9.5, 45.05], [3.95, 8.43, 45.05], [-2.46, 11.64, 45.05], [-5.67, 5.22, 45.05], [1.82, 4.15, 45.05], [-4.6, 7.36, 45.05], [-2.46, 11.64, 42.59], [2.88, 6.29, 42.59], [-4.6, 7.36, 42.59], [0.75, 2.01, 42.59], [-3.53, 9.5, 40.12], [3.95, 8.43, 40.12], [-2.46, 11.64, 40.12], [-5.67, 5.22, 40.12], [1.82, 4.15, 40.12], [-4.6, 7.36, 40.12], [-2.46, 11.64, 37.65], [2.88, 6.29, 37.65], [-4.6, 7.36, 37.65], [0.75, 2.01, 37.65], [-3.52, 9.49, 35.27], [3.97, 8.44, 35.24], [-2.45, 11.64, 35.15], [-5.65, 5.25, 35.08], [1.83, 4.14, 35.2], [-4.59, 7.37, 35.19], [-2.52, 11.5, 32.79], [2.9, 6.38, 33.0], [-4.46, 7.69, 32.66], [0.69, 1.95, 32.77], [-5.84, 5.88, 30.35], [2.05, 5.1, 30.35], [-4.6, 7.72, 30.22]], "largest_force_eV_per_A": 0.052}, "notes_on_the_results": {"warnings": ["r²SCAN all but closes LaP's gap, so its edges are less sure.", "Ca₃BiN's bare levels, and so the dipole, are those of its partly filled plane, and may be far from a real surface's. So may the line-up, where the crystals hardly bond.", "The comparison with measurements had no search of the whole zone, and took every spin–orbit shift from r²SCAN, so it doesn't test how the edges of LaP and Ca₃BiN are found here."], "why_null": "Values of valence_offset_eV, conduction_offset_eV, interface_dipole_eV, alignment and other_endings that aren't known to be sound are left out."}, "run_times": ["structure search with the learned potential PET-MAD and D3 (180 atoms): 276 s on 16 vCPUs (AMD EPYC).", "r²SCAN+rVV10 potentials and edges of a bulk crystal in our DFT code, 2 runs (2 to 5 atoms): 5 s each on 16 vCPUs (AMD EPYC).", "HSE06 band edges of a bulk crystal in our DFT code, 2 runs (2 to 5 atoms): 6 to 7 s each on 16 vCPUs (AMD EPYC).", "r²SCAN+rVV10 relaxation of a slab in our DFT code, 5 runs (80 to 180 atoms): 55 to 1,036 s each on 16 vCPUs (AMD EPYC, Intel Xeon).", "r²SCAN+rVV10 single point of a slab in our DFT code, 5 runs (80 to 180 atoms): 18 to 274 s each on 16 vCPUs (AMD EPYC, Intel Xeon).", "HSE06 band edges of LaP, at listed points and over the zone, in our DFT code (2 atoms): 10 s on 16 vCPUs (AMD EPYC).", "HSE06 band edges of LaP over the zone, without and with spin–orbit coupling, each started from r²SCAN, in our DFT code (2 atoms): 48 s on 16 vCPUs (Intel Xeon).", "HSE06 band edges of Ca₃BiN, at listed points and over the zone, in our DFT code (5 atoms): 8 s on 16 vCPUs (AMD EPYC).", "HSE06 band edges of Ca₃BiN over the zone, without and with spin–orbit coupling, each started from r²SCAN, in our DFT code (5 atoms): 58 s on 16 vCPUs (Intel Xeon)."]}